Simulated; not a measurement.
{"formula": "LiGaSnO4", "space_group": "Imma", "property": "band gap", "method": {"name": "HSE06, without phonons or spin–orbit coupling, but for the values that name the coupling", "program": "dft", "known_error": "In our tests on crystals other than halides to which it gave 4 to 6 eV, HSE06 missed 14 measured band gaps by 0.4 eV on average, nearly always too narrow, and 28 edges of absorption by as much, either way."}, "notes": ["The change that spin–orbit coupling makes to the gap is from HSE06 made self-consistent with it."], "values": {"band_gap_eV": 4.52, "gap_type": "direct", "valence_top_at": "Γ", "conduction_bottom_at": "Γ", "least_direct_gap_eV": 4.52, "band_gap_with_spin_orbit_eV": 4.52, "least_direct_gap_with_spin_orbit_eV": 4.52}, "structure": {"cell": {"a": 6.212, "b": 5.904, "c": 8.538}, "sites": [["Li", "4e", 0, 0.25, 0.6218], ["Ga", "4a", 0, 0, 0], ["Sn", "4c", 0.25, 0.25, 0.25], ["O", "8h", 0, 0.0159, 0.2381], ["O", "8i", 0.2177, 0.25, 0.01]], "relaxed_in": "r²SCAN", "starting_structure": "a guess, made by putting other elements into a known structure and scaling its cell"}, "ground_state": {"method": "r²SCAN", "program": "dft", "energy_above_hull_meV_per_atom": 43, "band_gap_eV": 3.49, "band_gap_with_spin_orbit_eV": 3.49, "magnetic_order": "none"}, "run_times": {"this_property": ["HSE06 single point with band energies (14 atoms, 45 k-points, bands at 5 k-points): 12 s on 16 vCPUs (Intel Xeon).", "HSE06 single point (14 atoms, 3×3×3 k-mesh): 8 s on 16 vCPUs (Intel Xeon).", "HSE06+SOC single point (14 atoms, 3×3×3 k-mesh): 51 s on 16 vCPUs (Intel Xeon).", "Together these used 19 vCPU-minutes."]}}